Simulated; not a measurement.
{"formula": "YNi4Pt", "space_group": "Cmmm", "property": "magnetocrystalline anisotropy and orbital moments", "method": {"name": "r²SCAN with spin–orbit coupling, in the projected form, by second variation, summed by tetrahedra, without the spins' canting", "program": "dft", "known_error": "On 20 ferromagnetic metals in our tests, given their measured structures and orders, it had the measured easy direction for 16 and the anisotropy constant within a factor of two for 10, but another order can reverse its sign. r²SCAN has no unique form for spins that can tilt. On 60 random magnets with small cells, in the DFT code but with smearing, older PAW data and coarser k-meshes, the spin–orbit part in its multicollinear form, which we trust less, differed from the projected form's by a median of 21%, and had the other sign for 6."}, "notes": ["With so heavy an element, second variation can be a third off a self-consistent result.", "The anisotropy is for 0 K, and includes the dipolar energy. We haven't tested the orbital moments against measurements.", "An element's sites are numbered as they come in the structure.", "The remaining notes are on the crystal's structure and ground state.", "r²SCAN can give a metal moments that are too large, or that the real one lacks, and can choose the wrong order."], "caution": "Some of these results are doubtful; see the notes after them.", "structure": {"cell": {"a": 4.778, "b": 8.945, "c": 3.974}, "sites": [["Y", "2a", 0, 0, 0], ["Ni", "4f", 0.25, 0.25, 0.5], ["Ni", "4i", 0, 0.3172, 0], ["Pt", "2c", 0.5, 0, 0.5]], "relaxed_in": "r²SCAN", "starting_structure": "a guess, made by putting other elements into another crystal's structure, and relaxing or resizing it with learned potentials"}, "values": {"anisotropy_constant_MJ_per_m3": 0.27, "anisotropy_energy_meV_per_magnetic_atom": 0.035, "easy_axis": "c", "hard_axis": "b", "direction_is_clear_of_the_k_point_error": false, "spin_magnetisation_T": 0.25, "orbital_moments_μB": {"spins along c": {"Y": -0.004, "Ni1": 0.035, "Ni2": 0.029, "Pt": 0.042}, "spins along a": {"Y": -0.004, "Ni1": 0.027, "Ni2": 0.027, "Pt": 0.053}}}, "ground_state": {"method": "r²SCAN", "program": "dft", "energy_above_hull_meV_per_atom": 0, "magnetic_order": "ferromagnetic"}, "notes_on_the_results": {"notes": ["Spin–orbit coupling is added to the collinear state by second variation. In r²SCAN the spin moments within atomic spheres are Y −0.07, Ni1 0.57, Ni2 0.47, Pt 0.13 μB.", "The easiest direction comes out as c. Spins along a cost 0.0355 meV per magnetic atom more, and along b, the hardest, 0.1497. The barrier between the first two is K = 0.268 MJ/m³, to within about 0.197 from the k-points and how they are summed. K is too near its error, so which direction is easier isn't settled.", "In meV per magnetic atom, the energy along a less that along c is made of +0.087 from spin–orbit coupling in second variation with smearing, −0.052 from removing the smearing and +0.000 from the dipolar fields between the atoms (without a sample's shape). Half the change in each element's spin–orbit energy is Y −0.001, Ni +0.054, Pt +0.054. That splits what two elements cause together equally between them, and would add up to the first part if second order were exact. The shares leave out what removing the smearing adds, so they are at best a rough guide to which element causes the anisotropy.", "Orbital moments are means over a site's atoms, projected on orthogonalised (Löwdin) atomic orbitals, in second variation, and positive where parallel to the atom's spin.", "The anisotropy field 2|K|/M would be 2.70 T and the hardness 2.33, but no field, magnetic hardness or energy product is given as a value, since K's sign isn't settled.", "The dipolar part is summed over the spin density of the run without spin–orbit coupling. It leaves out each atom's field on itself, taking an atom to be all the points that lie nearest to it.", "In its projected form, r²SCAN sees the spin density only along the direction that is being tested, so a tilt of the spins away from that direction has no exchange field. Symmetry lets the spins cant when they lie along some of these directions. The projected form leaves out the energy of that canting, which can exceed the whole anisotropy, and reverse its sign.", "The finest k-mesh has 13,824 points. The directions' energies are summed on it by tetrahedra, which have no smearing but converge more slowly with the k-mesh. The density, the spin and orbital moments and the elements' shares have a Gaussian smearing of 0.1 eV. The PAW data and the cutoff, of 627 eV, are the defaults of the DFT code."]}, "run_times": {"this_property": ["r²SCAN single point (6 atoms, 512 k-points, spin-polarised): 22 s on 4 vCPUs (Intel Xeon).", "NumPy and SciPy, dipolar sum over the spin density: 3 s on 4 vCPUs (Intel Xeon).", "r²SCAN single point with force-theorem magnetic anisotropy, continued from the converged state, 2 runs (6 atoms, 512 k-points, spin-polarised): 3.7 min (4,096-point k-mesh for the non-self-consistent bands) and 7.4 min (13,824-point k-mesh for the non-self-consistent bands) on 4 vCPUs (Intel Xeon).", "Together these used 46 vCPU-minutes."]}}